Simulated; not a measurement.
{"subject": "Segregation of Zr to the Σ11 (113)[1-10] symmetric tilt boundary of Al (fcc)", "series": ["Guests at the Σ11 (113)[1-10] symmetric tilt boundary of Al (fcc), in which the guest changes", "Zr at the grain boundaries of Al (fcc), in which the boundary changes", "Zr at the Σ11 (113)[1-10] symmetric tilt boundary of fcc metals, in which the host changes"], "method": "Plane-wave PAW r²SCAN, at a cutoff of 300 eV, with no spin–orbit coupling, zero-point energy or entropy. The periodic cell has 154 sites and one guest for every 0.93 nm² of the boundary, 9.4 Å from its images. Its size is fixed, and its second boundary, whose atoms are held, is 13.4 Å away. The learned potential PET-MAD proposed forms at the boundary from 19 starts. r²SCAN relaxed 4 of those forms, mostly the likeliest to be lowest. The perfect crystal, in a cell of 256 sites, was searched likewise. The starts had the guest both on sites and in holes, and an atom that it replaces goes to the perfect crystal. A guest beside a vacancy wasn't tried, and a large one may lie lower there. Relaxations ran to 0.015 eV/Å, looser than the program's default, on 4 k-points with a Gaussian smearing of 0.25 eV. Each energy is a single point on 24 k-points, at a smearing of 0.15 eV, with a search for lower electronic states, extrapolated to no smearing. In those the program solves a few k-points and interpolates to the rest, which isn't its default, and the search's trials take a coarser mesh. The other cells' meshes are about as dense. The other methods are such single points on r²SCAN's lowest structures, scaled to their own volume of Al: PBEsol (300 eV, lengths × 1.0048) and RPBE (300 eV, lengths × 1.0177). Neighbours are an element's atoms up to 1.25 times as far as its nearest. A segregation energy is a form's energy less that of the guest's lowest form in the perfect crystal, so a negative one means that the boundary binds it. Whether the guest would dissolve or precipitate isn't tested.", "known_errors": "In our tests on 14 cases in metals, twice the area moved the lowest segregation energy by 0.04 eV on average (6% of the mean size, and at most 0.20 eV), and the change in the work of separation by 0.05 eV on average (5% of the mean size, and at most 0.39 eV). Harder searches on other potentials found a form over 0.05 eV lower, in the bulk or at the boundary, in none of 40 random cases, and on the faces in 1 of 40.", "lab_check": "This sort missed its lab check, of segregation energies in metals. Differences between guests' enthalpies in one metal were off by 0.43 eV, or 139% of their measured size. The median of three of our higher-energy boundaries stood for a polycrystal. Ours is the lowest site's energy at 0 K, while a measurement is made hot, and averages over many sites.", "clean_boundary": {"method": "r²SCAN", "crystal": "fcc", "sigma": 11, "disorientation_deg": 50.48, "energy_J_m2": 0.238, "excess_volume_A": 0.19, "work_of_separation_J_m2": 1.95, "roomiest_hole_radius_A": 2.15, "roomiest_hole_radius_in_the_bulk_A": 2.0, "repeat_in_coincidence_cells": 1, "found_by": "A search of 2,033 trials on interatomic potentials, ranked by the learned PET-MAD, varied the grains' slide, the boundary's number of atoms and its repeat, at the crystal's composition. r²SCAN relaxed the lowest candidates, and this is the lowest of those that ended soundly, or the simplest that ties with it."}, "doubts": ["Some of these results are doubtful; see the notes after them."], "in_the_perfect_crystal": [{"form": "in place of Al", "r²SCAN": {"site_without_the_guest": {"neighbours": "12 Al at a mean 2.82 Å", "Voronoi_volume_A3": 15.9}, "guest_to_neighbours_A": {"Al": [2.86, 2.86, 2.86, 2.86, 2.86, 2.86, 2.86, 2.86, 2.86, 2.86, 2.87, 2.87]}, "guest_Voronoi_volume_A3": 16.6, "largest_move_of_the_host_A": 0.04, "guest_Bader_charge_e": 0.77}}], "at_the_boundary": [{"form": "in place of Al, on the plane (the roomiest site)", "such_places_per_nm2": 7.56, "r²SCAN": {"site_without_the_guest": {"neighbours": "12 Al at a mean 2.87 Å", "Voronoi_volume_A3": 17.0}, "guest_to_neighbours_A": {"Al": [2.87, 2.88, 2.89, 2.9, 2.9, 2.9, 2.9, 2.9, 2.9, 2.9, 2.91, 2.92]}, "guest_Voronoi_volume_A3": 17.5, "largest_move_of_the_host_A": 0.06, "guest_Bader_charge_e": 0.87, "segregation_energy_eV": -0.33}}, {"form": "in place of Al, 3.7 Å from the plane (the tightest site)", "such_places_per_nm2": 15.12, "r²SCAN": {"site_without_the_guest": {"neighbours": "12 Al at a mean 2.82 Å", "Voronoi_volume_A3": 15.9}, "guest_to_neighbours_A": {"Al": [2.84, 2.84, 2.85, 2.85, 2.85, 2.86, 2.86, 2.87, 2.87, 2.88, 2.88, 2.89]}, "guest_Voronoi_volume_A3": 16.6, "largest_move_of_the_host_A": 0.07, "guest_Bader_charge_e": 0.77, "segregation_energy_eV": -0.13}}, {"form": "in place of Al, 2.5 Å from the plane", "such_places_per_nm2": 15.12, "r²SCAN": {"site_without_the_guest": {"neighbours": "12 Al at a mean 2.83 Å", "Voronoi_volume_A3": 16.1}, "guest_to_neighbours_A": {"Al": [2.85, 2.85, 2.86, 2.86, 2.86, 2.87, 2.87, 2.88, 2.89, 2.89, 2.89, 2.89]}, "guest_Voronoi_volume_A3": 16.8, "largest_move_of_the_host_A": 0.09, "guest_Bader_charge_e": 0.78, "segregation_energy_eV": -0.09}}, {"form": "in place of Al, 1.3 Å from the plane", "such_places_per_nm2": 15.12, "r²SCAN": {"site_without_the_guest": {"neighbours": "11 Al at a mean 2.82 Å", "Voronoi_volume_A3": 16.5}, "guest_to_neighbours_A": {"Al": [2.74, 2.86, 2.87, 2.87, 2.88, 2.88, 2.89, 2.9, 2.9, 2.91, 2.91]}, "guest_Voronoi_volume_A3": 17.6, "largest_move_of_the_host_A": 0.19, "guest_Bader_charge_e": 0.8, "segregation_energy_eV": 0.08}}], "lowest_form": {"segregation_energy_eV": {"r²SCAN": -0.33, "PBEsol": -0.22, "RPBE": -0.21}, "agreement": "The methods agree on the sign. In r²SCAN, PBEsol and RPBE the boundary binds the guest. They span 0.12 eV, or 36% of the largest."}, "cohesion": {"method": "The cell is parted at the weakest cut that was found for the clean boundary (others may be as weak) by 13 Å of vacuum, with a dipole correction, and relaxed. The change in the work of separation is the guest's energy on the faces less that in its lowest form at the boundary (Rice and Wang's measure), so a positive one strengthens it and a negative one embrittles it. This is ideal brittle parting, with no plasticity, and it matters only as far as the guest gathers there. r²SCAN relaxed 3 of the potential's forms on the faces.", "lab_check": "This sort passed its lab check, of the sign of a guest's effect on cohesion in metals. Most of those measurements are loose, and the size of the change is unchecked.", "with_the_guest_in_its_lowest_form_on_or_just_under_either_face": {"form": "in place of Al, 0.8 Å beneath the outermost plane of a face, though open to the vacuum", "r²SCAN": {"site_without_the_guest": {"neighbours": "10 Al at a mean 2.83 Å"}, "guest_to_neighbours_A": {"Al": [2.83, 2.88, 2.88, 2.89, 2.9, 2.9, 2.9, 3.0, 3.01, 3.01]}, "largest_move_of_the_host_A": 0.28, "guest_Bader_charge_e": 0.95, "change_in_work_function_eV": -0.05, "segregation_energy_eV": 0.0}, "change_in_work_of_separation_eV_per_guest": {"r²SCAN": 0.33, "PBEsol": 0.44, "RPBE": 0.39}, "at_this_coverage": {"r²SCAN": {"J_m2": 0.06, "percent_of_the_clean_work": 2.9}}, "agreement": "The methods agree on the sign. In r²SCAN, PBEsol and RPBE it raises the work of separation of the boundary. They span 0.11 eV, or 25% of the largest."}, "with_the_guest_left_where_that_cut_finds_it": {"form": "in place of Al, in the outermost plane of a face", "r²SCAN": {"site_without_the_guest": {"neighbours": "7 Al at a mean 2.79 Å"}, "guest_to_neighbours_A": {"Al": [2.8, 2.82, 2.83, 2.9, 2.91, 2.92, 2.92]}, "largest_move_of_the_host_A": 0.2, "guest_Bader_charge_e": 0.85, "change_in_work_function_eV": -0.28, "segregation_energy_eV": 0.8}, "change_in_work_of_separation_eV_per_guest": {"r²SCAN": 1.12, "PBEsol": 1.28, "RPBE": 1.17}, "at_this_coverage": {"r²SCAN": {"J_m2": 0.19, "percent_of_the_clean_work": 9.9}}, "agreement": "The methods agree on the sign. In r²SCAN, PBEsol and RPBE it raises the work of this parting, which isn't the easiest. They span 0.16 eV, or 12% of the largest."}}, "structure": {"about": "The lowest form at the boundary, relaxed in r²SCAN, in Å, from the guest outwards. The boundary is normal to z.", "cell": [[9.886, 4.684, 0.0], [0.0, 9.368, 0.0], [0.0, 0.0, 26.878]], "atoms": "Zr 0.00 0.00 0.00; Al -2.87 -0.03 0.00; Al 2.88 -0.04 -0.01; Al -1.41 2.13 1.35; Al 1.41 2.13 -1.36; Al -1.42 2.13 -1.36; Al 1.43 2.13 1.34; Al 1.42 -0.43 -2.49; Al -1.41 -0.44 2.50; Al -1.42 -0.44 -2.49; Al 1.43 -0.43 2.49; Al 0.02 -2.58 1.35; Al 0.00 -2.59 -1.34; Al -2.81 -2.58 1.33; Al 2.83 -2.58 -1.33; Al -2.83 -2.58 -1.34; Al 2.84 -2.58 1.33; Al 0.01 1.71 3.75; Al 0.00 1.71 -3.75; Al 1.43 4.67 0.00; Al -1.41 -4.70 0.00; Al -4.23 2.11 1.34; Al 0.00 4.24 -2.49; Al 4.24 2.10 -1.34; Al -4.23 -0.44 2.47; Al 0.01 4.25 2.48; Al -4.25 2.11 -1.34; Al 4.24 -0.45 -2.48; Al -4.24 -0.45 -2.48; Al 4.25 -0.44 2.47; Al 4.26 2.11 1.33; Al -2.80 1.70 3.73; Al -2.81 1.69 -3.73; Al 2.81 1.69 -3.73; Al 2.82 1.69 3.72; Al -1.41 -2.99 3.71; Al 0.01 -0.85 4.90; Al 0.00 -0.85 -4.91; Al 1.42 -3.00 -3.71; Al 1.43 -3.00 3.71; Al -1.42 -3.00 -3.72; Al 2.83 4.24 -2.47; Al 2.84 4.25 2.47; Al -2.82 -0.86 4.91; Al -2.83 -0.87 -4.91; Al 2.83 -0.86 -4.91; Al 2.84 -0.86 4.91; Al 4.24 4.63 0.00; Al -2.83 -5.12 2.46; Al -4.23 -4.73 -0.01; Al -2.83 -5.13 -2.47; Al -4.24 -3.00 3.72; Al -1.41 3.84 4.91; Al -1.41 3.83 -4.92; Al 1.41 3.83 -4.92; Al 1.42 3.84 4.92; Al -4.25 -3.01 -3.72; Al -1.41 1.28 6.14; Al 1.42 1.28 6.14; Al -1.41 1.28 -6.14; Al 1.41 1.28 -6.15; Al 0.01 -3.40 6.12; Al 0.00 -3.40 -6.12; Al 4.24 3.82 -4.90; Al 4.25 3.83 4.90; Al -4.23 1.27 6.13; Al -2.82 -3.41 6.13; Al 4.23 1.27 -6.13; Al -1.41 -1.28 7.32; Al 4.24 1.27 6.13; Al -4.24 1.27 -6.13; Al -2.82 -3.41 -6.13; Al 1.42 -1.28 7.32; Al 1.41 -1.28 -7.32; Al -1.41 -1.28 -7.32; Al 0.00 3.41 -7.33; Al 0.01 3.41 7.33; Al 4.25 6.36 -3.72; Al 4.26 6.37 3.72; Al -4.23 -5.54 4.90; Al -4.24 -5.54 -4.91; Al -4.23 -1.28 7.32; Al -4.23 -1.28 -7.32; Al 4.24 -1.28 -7.32; Al 4.24 -1.28 7.32; Al 2.82 3.41 -7.32; Al 2.83 3.41 7.32; Al 0.00 0.85 8.55; Al 0.00 0.85 -8.55; Al 2.83 5.96 6.13; Al 2.82 5.96 -6.13; Al 2.82 0.85 8.55; Al 2.82 0.85 -8.55; Al -2.82 0.85 8.55; Al -2.83 0.85 -8.55; Al 1.41 -3.83 -8.55; Al -1.41 -3.83 -8.55; Al -1.41 -3.83 8.55; Al 1.42 -3.83 8.54; Al -2.82 -5.96 -7.32; Al -2.82 -5.96 7.32; Al 0.00 -1.70 9.72; Al 0.00 -1.70 -9.73; Al -2.83 -1.70 9.72; Al 2.82 -1.70 9.72; Al 2.82 -1.70 -9.72; Al -2.82 -1.69 -9.73; Al -1.41 2.99 9.73; Al 1.41 2.99 9.73; Al -4.24 -3.84 8.54; Al 1.41 2.99 -9.73; Al -1.41 2.99 -9.73; Al -4.24 -3.83 -8.54; Al 4.24 2.99 9.72; Al 4.24 2.99 -9.73; Al 4.24 5.54 8.54; Al 4.24 5.54 -8.54; Al 1.41 0.43 -10.97; Al -1.41 0.43 10.97; Al 1.41 0.43 10.97; Al -1.41 0.42 -10.98; Al 0.00 -4.26 10.97; Al 4.24 0.43 10.98; Al 0.00 -4.25 -10.98; Al 4.24 0.43 -10.98; Al -4.23 0.43 10.98; Al -4.24 0.43 -10.98; Al -2.83 -4.25 -10.97; Al -2.83 -4.26 10.97; Al 1.41 -2.12 -12.10; Al -1.41 -2.12 -12.10; Al 1.41 -2.12 12.10; Al -1.41 -2.12 12.10; Al 0.00 2.56 -12.10; Al 0.00 2.56 12.10; Al -4.24 -6.38 9.72; Al -4.24 -6.38 -9.73; Al 2.83 5.11 10.97; Al 2.82 5.12 -10.97; Al 2.82 2.56 -12.10; Al -2.83 2.56 -12.10; Al 2.82 2.56 12.10; Al -2.83 2.56 12.10; Al 4.24 -2.12 -12.10; Al -4.24 -2.12 -12.10; Al 4.24 -2.12 12.10; Al -4.24 -2.12 12.10; Al 0.00 0.02 -13.44; Al 2.82 0.02 -13.44; Al -2.83 0.02 -13.44; Al -1.41 -4.66 -13.44; Al 1.41 4.71 -13.44; Al -4.24 -4.66 -13.44; Al 4.24 4.71 -13.44"}, "notes_on_the_results": {"doubts": ["In our tests transition metals in aluminium still felt their images in cells of this size, so the values may be off by about 0.1 eV, which can be all of a weak binding."]}, "run_times": ["relaxations with the learned potential PET-MAD, which propose the guest's sites, 3 runs (154 to 256 atoms): 130 to 585 s each on 16 vCPUs (AMD EPYC).", "r²SCAN relaxation, 15 runs (154 to 257 atoms): 35 to 241 s each on 8 vCPUs (AMD EPYC, AMD EPYC 9755, Intel Xeon).", "r²SCAN single point, with a search for lower electronic states, in the DFT code, 2 runs (256 atoms): 177 to 189 s each on 32 vCPUs (Intel Xeon).", "PBEsol stresses of the perfect crystal, for its lattice, in the DFT code (1 atoms): 4 s on 16 vCPUs (AMD EPYC).", "PBEsol single point, with a search for lower electronic states, in the DFT code, 4 runs (154 to 256 atoms): 13 to 17 s each on one H100.", "RPBE stresses of the perfect crystal, for its lattice, in the DFT code (1 atoms): 4 s on 16 vCPUs (AMD EPYC).", "RPBE single point, with a search for lower electronic states, in the DFT code, 4 runs (154 to 256 atoms): 14 to 26 s each on one H100.", "r²SCAN single point, with a search for lower electronic states, in the DFT code, 8 runs (154 atoms): 136 to 258 s each on 16 vCPUs (AMD EPYC, Intel Xeon).", "PBEsol single point, with a search for lower electronic states, in the DFT code, 3 runs (154 atoms): 158 to 220 s each on 16 vCPUs (AMD EPYC, Intel Xeon).", "RPBE single point, with a search for lower electronic states, in the DFT code, 3 runs (154 atoms): 121 to 234 s each on 16 vCPUs (AMD EPYC).", "r²SCAN single point, with a search for lower electronic states, in the DFT code (154 atoms): 23 s on one H100."]}